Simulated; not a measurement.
{"series": "Paramagnetic Se on a site of O, at the charge +1, with S = 1/2", "what_changes": "the host or the site, and with them perhaps the atom that holds the spin", "about": "These values are gathered from the members' own records, and the series may have further members that aren't given here. A pair of members is compared in the methods that have both. The methods disagree on it if two put it in opposite orders, each by more than any stated margin, and it's otherwise too close to tell if one is within that margin. Signs are counted likewise. A percentage is null where the mean size is within the margin. Agreement between methods doesn't show that they're right.", "quantities": [{"quantity": "the isotropic hyperfine coupling of ⁷⁷Se, in MHz", "methods_and_checks": ["These are calculated by DFT in VASP, in HSE06, a dielectric-dependent PBE0, r²SCAN and PBEsol, all at HSE06's static structure, with no spin–orbit coupling. Even in the hybrids, a small isotropic part can be off by tens of per cent or more for that reason, as each record's tests on radicals show. Each cell has one k-point. For the same spin density a coupling goes as 1/S. Against measured couplings, HSE06's median error in size was 7% for nuclei other than transition-metal guests' own, which passed our check, and 39% for those, which missed it: d³ and d⁵ ions were too small, and the d⁷ and d⁸ ions of Co, Ni and Cu too large."], "members": [{"member": "Se_O(+1) in bixbyite In₂O₃", "note": "never the lowest charge", "HSE06": 388.0, "DD-PBE0": 370.0, "r²SCAN": 393.0, "PBEsol": 320.0}, {"member": "Se_O(+1) in crystalline InGaZnO₄, with Ga and Zn ordered in rows", "note": "on site 3 of O's 4 kinds (2 Ga and 2 Zn at a mean 2.03 Å in the crystal); never the lowest charge", "HSE06": 79.5, "DD-PBE0": 60.7}, {"member": "Se_O(+1) in monoclinic HfO₂", "note": "on site 2 of O's 2 kinds (3 Hf at a mean 2.08 Å in the crystal); never the lowest charge", "HSE06": 12.9, "DD-PBE0": -6.28}, {"member": "Se_O(+1) in monoclinic ZrO₂", "note": "on site 2 of O's 2 kinds (3 Zr at a mean 2.09 Å in the crystal); a small coupling of Zr is rough; never the lowest charge", "HSE06": 17.8, "DD-PBE0": -2.58}, {"member": "Se_O(+1) in wurtzite ZnO", "HSE06": -55.7, "DD-PBE0": -71.8}, {"member": "Se_O(+1) in α-Al₂O₃", "note": "never the lowest charge", "HSE06": 31.3, "DD-PBE0": 23.6}, {"member": "Se_O(+1) in α-quartz SiO₂", "HSE06": -15.1, "DD-PBE0": 10.4}, {"member": "Se_O(+1) in β-Ga₂O₃", "note": "on site 1 of O's 3 kinds (3 Ga at a mean 1.91 Å in the crystal); never the lowest charge", "HSE06": 290.0, "DD-PBE0": 278.0, "r²SCAN": 301.0, "PBEsol": 256.0}]}, {"quantity": "the net spin in the space that is nearer to the guest than to any other atom, in electrons", "methods_and_checks": ["These are calculated by DFT in VASP, in HSE06, a dielectric-dependent PBE0, r²SCAN and PBEsol, all at HSE06's static structure, with no spin–orbit coupling. Even in the hybrids, a small isotropic part can be off by tens of per cent or more for that reason, as each record's tests on radicals show. Each cell has one k-point. For the same spin density a coupling goes as 1/S. Against measured couplings, HSE06's median error in size was 7% for nuclei other than transition-metal guests' own, which passed our check, and 39% for those, which missed it: d³ and d⁵ ions were too small, and the d⁷ and d⁸ ions of Co, Ni and Cu too large."], "members": [{"member": "Se_O(+1) in bixbyite In₂O₃", "note": "never the lowest charge", "HSE06": 0.414, "DD-PBE0": 0.413, "r²SCAN": 0.398, "PBEsol": 0.372}, {"member": "Se_O(+1) in crystalline InGaZnO₄, with Ga and Zn ordered in rows", "note": "on site 3 of O's 4 kinds (2 Ga and 2 Zn at a mean 2.03 Å in the crystal); never the lowest charge", "HSE06": 0.558, "DD-PBE0": 0.559, "r²SCAN": 0.493, "PBEsol": 0.44}, {"member": "Se_O(+1) in monoclinic HfO₂", "note": "on site 2 of O's 2 kinds (3 Hf at a mean 2.08 Å in the crystal); never the lowest charge", "HSE06": 0.541, "DD-PBE0": 0.535, "r²SCAN": 0.515, "PBEsol": 0.477}, {"member": "Se_O(+1) in monoclinic ZrO₂", "note": "on site 2 of O's 2 kinds (3 Zr at a mean 2.09 Å in the crystal); a small coupling of Zr is rough; never the lowest charge", "HSE06": 0.538, "DD-PBE0": 0.53, "r²SCAN": 0.513, "PBEsol": 0.475}, {"member": "Se_O(+1) in wurtzite ZnO", "HSE06": 0.532, "DD-PBE0": 0.524, "r²SCAN": 0.339, "PBEsol": 0.27}, {"member": "Se_O(+1) in α-Al₂O₃", "note": "never the lowest charge", "HSE06": 0.608, "DD-PBE0": 0.625, "r²SCAN": 0.577, "PBEsol": 0.529}, {"member": "Se_O(+1) in α-quartz SiO₂", "HSE06": 0.82, "DD-PBE0": 0.847, "r²SCAN": 0.784, "PBEsol": 0.731}, {"member": "Se_O(+1) in β-Ga₂O₃", "note": "on site 1 of O's 3 kinds (3 Ga at a mean 1.91 Å in the crystal); never the lowest charge", "HSE06": 0.558, "DD-PBE0": 0.563, "r²SCAN": 0.522, "PBEsol": 0.476}], "agreement": {"margin": 0.02, "all methods": {"on_each_member's_sign": {"agree": 8, "disagree": 0}, "on_each_pair's_order": {"agree": 19, "disagree": 3, "too_close_to_tell": 6}}, "DD-PBE0 against HSE06": {"on_each_member's_sign": {"agree": 8, "disagree": 0}, "on_each_pair's_order": {"agree": 20, "disagree": 0, "too_close_to_tell": 8}, "mean_difference": 0.00337, "mean_absolute_difference_as_percent_of_the_mean_size": 1.6, "mean_absolute_difference_in_changes_between_members_as_percent_of_their_mean_size": 12.3}, "r²SCAN against HSE06": {"on_each_member's_sign": {"agree": 8, "disagree": 0}, "on_each_pair's_order": {"agree": 19, "disagree": 1, "too_close_to_tell": 8}, "mean_difference": -0.0535, "mean_absolute_difference_as_percent_of_the_mean_size": 9.4, "mean_absolute_difference_in_changes_between_members_as_percent_of_their_mean_size": 44.7}, "PBEsol against HSE06": {"on_each_member's_sign": {"agree": 8, "disagree": 0}, "on_each_pair's_order": {"agree": 19, "disagree": 1, "too_close_to_tell": 8}, "mean_difference": -0.0999, "mean_absolute_difference_as_percent_of_the_mean_size": 17.5, "mean_absolute_difference_in_changes_between_members_as_percent_of_their_mean_size": 57.4}}}]}